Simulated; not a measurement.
{"property": "segregation of a dopant, solute or vacancy to a planar fault", "host": "Au", "host_structure": "fcc", "fault": "top of the slip by 1/6[1 1 -2] on (1 1 1)", "guest": "Co on a site of Au", "series": ["Guests on sites of Au at the top of the slip by 1/6[1 1 -2] on (1 1 1) in fcc Au"], "definition": "A segregation energy is that of the cell with the guest at a site, less that with it at the reference, 10.8 Å from the fault's middle. A negative one means that the fault binds the guest. The crystal has slipped by 0.55 of the vector, where its energy is highest, so a negative one lowers the barrier to slip.", "method": "r²SCAN, with plane waves and PAW, in a fixed periodic cell of 108 sites, in which the faults lie 22 Å apart and the guest 10.1 Å from its images. The learned potential PET-MAD, which knows no charge, relaxed 15 starts, with the guest or its neighbours pushed off each site. r²SCAN relaxed every atom, from each ideal site, keeping each start's symmetry, with each atomic plane's centre held sideways. The plane waves faded out smoothly about a cutoff of 510 eV, with Gaussian smearing of 0.2 eV, and energies are taken to zero width. It was relaxed on 4×4×1 k-points, and its energy is on 6×6×2. The DFT code's search for lower electronic states ran on each final structure, on the coarser mesh, and included magnetic ones. PBEsol and RPBE repeated the main sites as single points on r²SCAN's structures, at 390 and 390 eV. The structures were scaled by 0.990 for PBEsol and 1.018 for RPBE, which brings the pure host to that functional's own volume. There is no spin–orbit coupling, and no vibration or temperature. Neighbours are listed out to 3.56 Å, or to 1.22 times the nearest one's distance if that is more.", "known_errors": "These segregation energies haven't been checked against measurements. Wider or longer cells, or denser k-meshes, moved the energies of ten substitutional solutes in nonmagnetic elemental metals by 0.005 eV (5%) on average, and at most by 0.02. Larger cells weren't tried in compounds. A search with three times the starts and no symmetry changed one of 13 cases drawn at random, none of them an interstitial, by over 0.01 eV. That was Ni in TiN, by 0.06, which can leave its site in several directions. A metal's expansion is an estimate, corrected by the finer mesh's stress and a guessed stiffness, and can differ by 0.05 Å from its relaxed structure's.", "segregation_energy_on_the_site_nearest_the_fault's_middle_eV": {"r2SCAN": 0.053, "PBEsol": 0.103, "RPBE": 0.056}, "agreement": "The methods agree on the sign. They span 0.05, or 71% of their mean size.", "lowest_site_near_the_fault": {"height_ang": -6.0, "segregation_energy_eV": {"r2SCAN": 0.001, "PBEsol": 0.007, "RPBE": 0.002}}, "sites": [{"height_ang": -1.23, "segregation_energy_eV": {"r2SCAN": 0.053, "PBEsol": 0.103, "RPBE": 0.056}, "r2SCAN": {"without_the_guest": {"neighbours_ang": "2 Au at 2.857, 6 Au at 2.916, 3 Au at 2.924, 1 Au at 3.462", "bader_charge_e": 0.0}, "neighbours_ang": "2 Au at 2.761, 2 Au at 2.819, 4 Au at 2.854, 1 Au at 2.884, 2 Au at 2.920, 1 Au at 3.489", "move_off_the_site_ang": 0.03, "bader_charge_e": 0.65, "moment_muB": 2.06, "segregation_on_the_coarser_mesh_eV": 0.051}}, {"height_ang": -3.62, "segregation_energy_eV": {"r2SCAN": 0.01, "PBEsol": 0.031, "RPBE": 0.012}, "r2SCAN": {"without_the_guest": {"neighbours_ang": "9 Au at 2.916, 3 Au at 2.924", "bader_charge_e": 0.0}, "neighbours_ang": "5 Au at 2.865, 5 Au at 2.868, 2 Au at 2.873", "move_off_the_site_ang": 0.01, "bader_charge_e": 0.66, "moment_muB": 2.06, "segregation_on_the_coarser_mesh_eV": 0.005}}, {"height_ang": -6.0, "segregation_energy_eV": {"r2SCAN": 0.001, "PBEsol": 0.007, "RPBE": 0.002}, "r2SCAN": {"without_the_guest": {"neighbours_ang": "12 Au at 2.916", "bader_charge_e": 0.0}, "neighbours_ang": "6 Au at 2.862, 6 Au at 2.869", "move_off_the_site_ang": 0.0, "bader_charge_e": 0.65, "moment_muB": 2.06, "segregation_on_the_coarser_mesh_eV": -0.002}}, {"height_ang": -8.38, "segregation_energy_eV": {"r2SCAN": 0.0}, "r2SCAN": {"without_the_guest": {"neighbours_ang": "12 Au at 2.916", "bader_charge_e": 0.0}, "neighbours_ang": "6 Au at 2.862, 6 Au at 2.869", "move_off_the_site_ang": 0.0, "bader_charge_e": 0.65, "moment_muB": 2.06, "segregation_on_the_coarser_mesh_eV": -0.003}}, {"height_ang": -10.76, "role": "the reference", "stands_at_eV": 0.0, "r2SCAN": {"without_the_guest": {"neighbours_ang": "12 Au at 2.917", "bader_charge_e": 0.0}, "neighbours_ang": "6 Au at 2.862, 6 Au at 2.870", "move_off_the_site_ang": 0.0, "bader_charge_e": 0.65, "moment_muB": 2.06}}], "change_in_the_fault's_energy_for_each_percent_of_those_sites_mJ_per_m2": {"about": "It's an estimate for dilute guests spread at random, with no segregation. One part sums the energies on the 6 atomic planes of Au nearest the fault, and is uncertain by about 0.7, from the reference alone. The other is from the fault's own stress, as each per cent changes the lattice by −0.08%, taken as alike along all axes.", "r2SCAN": 0.8, "its_parts": {"from_the_sites": 2.8, "from_the_lattice": -2.0}}, "relaxation_volume_at_the_reference_from_the_cell's_pressure_r2SCAN_ang3": -4.2, "clean_fault_r2SCAN": {"energy_mJ_per_m2": 76.1, "expansion_along_the_normal_ang": 0.09, "volume_for_each_site_ang3": 17.62}, "perfect_crystal_r2SCAN": {"space_group": "Fm-3m (225)", "unstrained_cell_to_which_the_indices_refer": {"a_ang": 4.124, "b_ang": 4.124, "c_ang": 4.124, "alpha": 90.0, "beta": 90.0, "gamma": 90.0}, "bulk_modulus_at_fixed_shape_and_sites_GPa": 154}, "structures_r2SCAN": {"about": "The atoms are those nearest the guest, in Å from it, with z along the fault's normal.", "cell_ang": [[8.749, -5.051, 0.0], [0.0, 10.103, 0.0], [0.802, 0.463, 21.524]], "at_a_height_of_-1.23_ang": ["Co 0.000 0.000 0.000", "Au 0.766 -1.209 2.362", "Au -0.664 1.268 2.362", "Au 1.387 2.454 0.026", "Au 2.819 -0.026 0.026", "Au 1.410 -0.844 -2.333", "Au -1.419 -2.476 0.012", "Au -0.026 1.643 -2.333", "Au -2.854 0.009 0.012", "Au -1.455 -0.840 -2.344", "Au 1.432 -2.545 -0.014", "Au -1.488 2.513 -0.014", "Au -2.141 -1.236 2.463", "Au 2.243 1.295 2.475", "Au 2.903 1.676 -2.364", "Au -0.019 -3.393 -2.389", "Au -2.948 1.680 -2.389", "Au -0.678 -3.758 2.452", "Au -3.594 1.292 2.452", "Au 3.700 -1.235 2.460", "Au 0.780 3.822 2.460", "Au -0.666 -0.385 4.815", "Au 2.237 -3.754 2.447", "Au -2.132 3.815 2.447", "Au 1.436 0.829 -4.738", "Au -0.030 5.032 0.006", "Au 4.343 -2.542 0.006", "Au 4.359 2.517 0.018", "Au -0.020 -1.694 -4.751", "Au -1.477 0.829 -4.751"], "at_the_reference": ["Co 0.000 0.000 0.000", "Au 1.433 0.827 2.335", "Au -1.433 -0.827 -2.335", "Au 0.000 -1.655 2.335", "Au 1.433 -0.827 -2.335", "Au -1.433 0.827 2.335", "Au 0.000 1.655 -2.335", "Au 1.434 -2.484 0.000", "Au -1.434 2.484 0.000", "Au 1.435 2.485 0.000", "Au 2.870 0.000 0.000", "Au -1.435 -2.485 0.000", "Au -2.870 0.000 0.000", "Au 2.923 1.688 -2.381", "Au -2.923 -1.688 2.381", "Au 0.000 -3.375 -2.380", "Au 2.923 -1.688 2.380", "Au -2.923 1.687 -2.380", "Au 0.000 3.375 2.380", "Au 1.456 0.841 -4.747", "Au -1.456 -0.841 4.747", "Au 1.456 -0.841 4.747", "Au 0.000 -1.682 -4.747", "Au 0.000 1.682 4.747", "Au -1.456 0.841 -4.747", "Au 2.910 3.363 2.372", "Au -4.368 -0.839 -2.372", "Au 4.368 0.839 2.372", "Au -2.910 -3.363 -2.372", "Au 1.458 -4.202 2.371"]}, "run_times": ["r²SCAN relaxation of the perfect crystal, in the DFT code (1 atoms): 12 s on 8 vCPUs (AMD EPYC).", "r²SCAN single points of the perfect crystal, in the DFT code (9 atoms): 137 s on 8 vCPUs (AMD EPYC).", "r²SCAN relaxations and single points along a slip, in the DFT code, 2 runs (9 atoms): 99 to 1,285 s each on 16 vCPUs (AMD EPYC).", "a search of a guest's sites and forms on the learned potential PET-MAD (108 atoms): 25 s on 16 vCPUs (Intel Xeon).", "r²SCAN runs of the wide cell without a guest, in the DFT code, 2 runs (108 atoms): 147 to 742 s each on 16 vCPUs (AMD EPYC, Intel Xeon 6975P-C).", "r²SCAN relaxation and single point of a guest at one site, in the DFT code (108 atoms): 115 s on one H100.", "r²SCAN relaxation and single point of a guest at one site, in the DFT code, 4 runs (108 atoms): 3,439 to 5,410 s each on 16 vCPUs (AMD EPYC, Intel Xeon, Intel Xeon 6975P-C).", "PBEsol search for the perfect crystal's volume, in the DFT code (1 atoms): 5 s on 8 vCPUs (AMD EPYC).", "PBEsol single points on r²SCAN's structures, in the DFT code, 4 runs (108 atoms): 736 to 1,406 s each on 16 vCPUs (Intel Xeon, Intel Xeon 6975P-C).", "RPBE search for the perfect crystal's volume, in the DFT code (1 atoms): 5 s on 8 vCPUs (AMD EPYC).", "RPBE single points on r²SCAN's structures, in the DFT code, 4 runs (108 atoms): 1,715 to 4,704 s each on 16 vCPUs (Intel Xeon)."]}